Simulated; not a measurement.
{"property": "local vibrational modes of a defect", "host": "α-Al₂O₃", "formula": "Al2O3", "defect": "P on a site of Al", "symbol": "P_Al", "charge": "+2", "space_group_of_the_host": "R-3c", "series": ["Local modes of an atom on a site of Al in α-Al₂O₃", "Local modes of P_Al in α-Al₂O₃, by charge", "Local modes of P_Al(+2) across hosts"], "method": "Every value is calculated by DFT, and not measured, in the plane-wave PAW program VASP 6.6.1, and is in the meta-GGA r²SCAN unless it's under another method's name. The cell has 80 sites, on the lattice of r²SCAN in our DFT code, with one mean-value k-point, a cutoff of 500 eV and the PAW files Al, O_GW_new and P_GW. Its charge has a uniform background, and its forces no correction for that. Each run began with a rough one in PBEsol, from neutral atoms, whose mismatch in charge can set off a BRMIX warning there. The form and spin that it starts from were the lowest at this charge in HSE06, in a search of many sites, shapes and spins in our DFT code, in which this charge is stable for some Fermi levels. That leaves out states whose carrier spreads into the host's bands. Such a search misses a lower form in about 4% of cases. r²SCAN relaxed that start, and moved the light atom (P#1) by ±0.02 Å along three axes. The other force constants began as the perfect supercell's in r²SCAN, with guessed springs for new bonds. Those that a local mode needs were then calculated, by further moves along it, until at least 95% of it lay along calculated moves. That analysis is by our own code. To compare methods, the screened hybrid HSE06 and the GGAs PBEsol and RPBE were each set to relax the defect in that cell, and to move one light atom there along its stiffest axis. All keep that one lattice. Each method's own would change its values. There is no dispersion term, spin–orbit coupling, temperature or zero-point expansion of the lattice.", "lab_check": "For modes of heavier atoms, r²SCAN passed a check against 45 measured lines in semiconductors, with none in an oxide. It found no mode for one. Its harmonic values of the rest were 2.0% off on average and 9% at worst, and its changes between defects in one host were 8% off, with the right sign in 269 of the 270 that were over 3%. HSE06 was about 2% off, and PBEsol and RPBE 3 to 4% too low. Over both H and heavier atoms, 45 isotope shifts were 4.6% off. Most of the measured lines were read in abstracts, reviews and tables, and no mode in a gap of the host's bands was among them.", "known_error": "In 95 defects in oxides, nitrides and other crystals with wide gaps, a cell of about twice this size changed local modes by 0.5% on average and 2.6% at most, but for one that relaxed otherwise. A 2×2×2 k-mesh changed those of about 120 defects by 0.2% on average and 3% at most. Harder PAW files at 950 eV changed 115 defects' modes by 0.5% on average and 7% at most. Moving every atom changed three defects' by at most 0.2%. A mode near a band's edge can count as local in one cell and not in another, and one can be missed if it's weakly localised, above all in a gap, or if it lies mostly on a displaced neighbour. Under 1,000 cm⁻¹ HSE06's values, which come from its forces, are now and then rough. ", "definitions": "A local mode here lies outside the perfect crystal's phonon bands (over 1% above their top, or in a gap and 2.5% clear of them), and has at least 30% of its kinetic energy on the light atoms and their neighbours. The defect's other atoms may have modes of their own, which are given apart, and only where they were calculated and lie over 2% above the bands. The point group is that of the atoms within about 3 Å of the defect, to 0.05 Å. Modes that it makes degenerate are given as one, at their mean, since the cell's shape and its k-points can split them, and can lower the point group too. Wavenumbers are harmonic unless they're called anharmonic, and are for each element's commonest isotope. Whether a mode shows in infrared absorption or Raman scattering isn't calculated. A light atom's force constants and own wavenumbers are with every other atom held, along its three principal axes, and aren't lines of a spectrum. Its quartiles are those of the wavenumbers among which its kinetic energy along that axis is shared once all atoms move. Inside the host's bands these are rough, since they rest mostly on the perfect crystal's force constants, and are no sharp lines. A small v is a vacancy.", "structure_in_r²SCAN": {"shape": "One P lies on a 6-fold site of Al, with 6 O at 1.69 to 1.81 Å.", "point_group": "C3", "atoms_Å": {"P#1": "0.000 0.000 0.000", "O#2": "0.784 -1.248 0.819", "O#3": "0.688 1.306 0.819", "O#4": "-1.475 -0.056 0.819", "O#5": "-0.680 1.194 -1.178", "O#6": "-0.695 -1.189 -1.178", "O#7": "1.378 -0.007 -1.177"}, "largest_force_left_eV/Å": 0.007}, "electrons_in_r²SCAN": {"net_spin_μB": 0, "least_gap_within_one_spin_at_the_k_point_eV": 6.72, "energies_of_other_net_spins_above_it_unrelaxed_eV": {"2 μB": 6.95}}, "top_of_the_host's_phonon_bands_in_r²SCAN": "877 cm⁻¹, from the force constants of a perfect cell of 190 sites. Those lack the long-range field of the longest longitudinal optical waves, which may lie higher, or in a gap. Without that field a gap among the optical bands can also close, and a mode in it then isn't listed.", "local_modes": "In r²SCAN none was found about P#1, whose motion is shared among the host's own modes, or only weakly localised.", "light_atoms_in_r²SCAN": [{"atom": "P#1", "neighbours_Å": {"O#2": 1.686, "O#4": 1.688, "O#3": 1.688, "O#5": 1.81, "O#7": 1.812, "O#6": 1.812}, "principal_axes": [{"axis": "0.51 -0.86 0.03", "force_constant_eV/Å²": 36.5, "own_wavenumber_cm⁻¹": 566, "quartiles_cm⁻¹": [340, 530, 680]}, {"axis": "-0.86 -0.51 0.01", "force_constant_eV/Å²": 36.3, "own_wavenumber_cm⁻¹": 565, "quartiles_cm⁻¹": [340, 530, 670]}, {"axis": "-0.01 0.03 1.00", "force_constant_eV/Å²": 33.4, "own_wavenumber_cm⁻¹": 542, "quartiles_cm⁻¹": [340, 480, 620]}]}], "own_wavenumber_of_P#1_along_its_stiffest_axis": {"by_method_cm⁻¹": {"r²SCAN": 566, "HSE06": 580, "PBEsol": 559, "RPBE": 558}, "methods'_range_as_%_of_their_mean": 3.9}, "bonds_by_method_Å": {"mean from P#1 to O#2, O#4 and O#3": {"r²SCAN": 1.687, "HSE06": 1.685, "PBEsol": 1.695, "RPBE": 1.698}}, "host_crystal": {"primitive_cell_Å": ["-4.7596 0.0000 0.0000", "2.3798 -4.1219 0.0000", "-2.3798 1.3740 4.3321"], "supercell_matrices": {"80 sites": [[-2, -2, 0], [-2, 0, 0], [0, 0, -2]]}}, "run_times": ["r²SCAN relaxation, force constants and local modes, in VASP, in the small cell (80 atoms): 1,084 s on 16 vCPUs (AMD EPYC).", "HSE06 relaxation and displacements, in VASP, in the small cell (80 atoms): 1,214 s on 16 vCPUs (AMD EPYC).", "PBEsol relaxation and displacements, in VASP, in the small cell (80 atoms): 118 s on 16 vCPUs (AMD EPYC).", "RPBE relaxation and displacements, in VASP, in the small cell (80 atoms): 216 s on 16 vCPUs (Intel Xeon).", "r²SCAN single point at another spin, in VASP, in the small cell (80 atoms): 149 s on 16 vCPUs (AMD EPYC)."]}